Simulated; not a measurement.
{"material": "P-3m1 TiSe₂(0001) on Fd-3m CoCr₂O₄(111)", "family": "metals on semiconductors and insulators", "design": {"substrate": "CoCr2O4", "film": "TiSe2", "fit": 1}, "method": "One abrupt interface between two stoichiometric slabs in vacuum, at 0 K, with the film strained to the substrate. Indices are on the axes of each space group's standard setting. Each crystal was relaxed beforehand in r²SCAN+rVV10 in VASP. The learned potential PET-MAD ranked its faces and endings, and with D3 chose the arrangement, and but for magnetic metals and some other magnets set the film's thinning and inner displacements and each slab's far face, which DFT holds as they are. r²SCAN+rVV10 in our DFT code (PAW, 480 eV, dipole correction) relaxed up to 6 Å on each side of the interface, and the same atoms of each slab alone, for up to three pairs of endings. The values are those of the pair with the highest work of separation less the cost of its two cuts, which is the potential's less what the bare slabs gain in DFT. Band edges are those of the unstrained bulk crystals in HSE06, plus any spin–orbit shift from r²SCAN in VASP, lined up by the atoms' potentials in each slab's middle, and followed to the interface along any field there.", "check_against_measurements": {"summary": "The barriers were compared with published measurements on 249 pairs, whatever face was measured and with a pair's two barriers related by its measured gap, and were 0.45 eV off for electrons and 0.53 for holes (root mean square), with the largest misses on wide gaps. Their differences between two substrates under one metal beat predicting none, though for electrons only narrowly without the gaps of over 5 eV, but those between two metals on one substrate didn't: they were 0.44 eV off against 0.38, though 70% of those measured at 0.2 eV or more had the right sign. The works were compared with those of 62 pairs, mostly from liquid drops on ceramics or glass and then raised by 28% (the median by which the solid metals' calculated surface energies exceed their liquids' measured surface tensions), and were 0.76 J/m² too high on average, most of all on nitrides, SiC and diamond, and their differences were worse than predicting none (1.04 against 0.54 J/m²). The dipole is unchecked. Where two metals' barriers were calculated to differ by 0.65 eV or more, the measured difference was typically a third of that, so a ranking of metals is the calculation's, and may not hold in real contacts. The 25 electron barriers that were calculated at 0.6 eV or less, with 1.5 eV or more for holes, were 0.5 eV too low on average. About a fifth of the library was added after this comparison: most of its magnets, ordered alloys and semimetals, every crystal of over 24 atoms, and those with Pr, Nd or a noble gas. Eleven electron barriers with those metals, seven of them Cr's, were then 0.77 eV off, or 0.43 without Cr on BN, which was 2.2 eV too low. Three more were stopped unfinished.", "properties": {"electron barrier": {"bar": "missed, with an error in a change of substrate of 0.63 eV, against a bar of 0.40 and 1.31 for predicting no change", "least_change_taken_as_resolved": "0.65 eV"}, "hole barrier": {"bar": "missed, with an error in a change of substrate of 0.80 eV, against a bar of 0.40 and 1.71 for predicting no change", "least_change_taken_as_resolved": "0.8 eV"}}, "failed": {"a barrier's change between two metals on one substrate": "an error of 0.44 eV, against a bar of 0.40 and 0.38 for predicting no change", "work of separation": "an error in a change of 1.04 J/m², against a bar of 0.45 and 0.54 for predicting no change"}}, "known_limit": "Against measurements of liquid metals on crystals with a gap, this method's works of separation did worse than predicting no change. They are those of ideal, clean faces, and can be many times the measured ones, above all on diamond, SiC and nitrides. Our DFT code often warns that a k-mesh, which is shifted off Γ, lacks the crystal's symmetry. For 107 bulk crystals with that warning, the HSE06 gaps were within 0.1 eV of VASP's. Its effect on the slabs is untested.", "warnings": ["HSE06 can miss a magnet's gap by over 1 eV. It makes those of iron(III)'s and chromium(III)'s oxides too wide, and those of manganese(II)'s compounds too narrow.", "Nothing tests how far the two crystals would react in time, or whether this interface could be grown. Other faces, endings or oxygen contents can give very different values."], "caution": "Some of these results are doubtful; see the notes after them.", "substrate": {"formula": "CoCr2O4", "space_group": "Fd-3m", "lattice_lengths_A": [8.302, 8.302, 8.302], "face": "(111)", "cells_in_the_ending": 2, "outer_planes_before_relaxing": "O, Cr at 1.3 Å, Co₂ at 1.8 Å, O₇ at 2.5 Å", "on_the_relaxed_bare_face": "each element's outermost atom lies at a depth of 0.0 Å for O, 1.1 Å for Cr and 1.2 Å for Co", "hse06_gap_eV": 3.85, "r2scan_rvv10_gap_without_spin_orbit_coupling_eV": 1.65, "spin_orbit_coupling_included": false, "bare_ionisation_energy_eV": 6.65, "bare_electron_affinity_eV": 2.79}, "film": {"formula": "TiSe2", "space_group": "P-3m1", "lattice_lengths_A": [3.546, 3.546, 6.074], "face": "(0001)", "cells_in_the_ending": 1, "outer_planes_before_relaxing": "Se, Ti at 1.5 Å", "on_the_relaxed_bare_face": "each element's outermost atom lies at a depth of 0.0 Å for Se and 1.6 Å for Ti", "note": "The lattice lengths are the unstrained crystal's, and the bare levels the strained film's.", "bare_work_function_eV": 5.34}, "fit": "6 cells of TiSe₂(0001) on 2 of CoCr₂O₄(111), with [1-100] along [10-1], in 59.7 Å² and 148 atoms; the film is strained by −4.4% and −4.4% in the plane and +3.2% along its normal", "values": {"electron_barrier_eV": 2.3, "hole_barrier_eV": 1.55, "work_of_separation_J_per_m2": 0.41, "shortest_distance_across_A": 1.94, "interface_dipole_eV": 0.24}, "standard_errors": {}, "definitions": {"electron_barrier_eV": "The substrate's conduction edge less the Fermi level.", "hole_barrier_eV": "The Fermi level less the substrate's valence edge.", "work_of_separation_J_per_m2": "The energy to part the interface into two relaxed slabs, with the film still strained.", "shortest_distance_across_A": "The shortest distance between an atom of the substrate and one of the film.", "interface_dipole_eV": "How far joining raises the film's levels against the substrate's, from where a common vacuum level puts them."}, "search": ["the learned potential PET-MAD, with D3's dispersion, relaxed 32 placings of 2 pairs of endings, and has a work of separation of 0.41 J/m² for this one", "CoCr₂O₄(111) is made neutral by a partly filled outer plane, and ends, before relaxing and in 2 cells of its face, in O, Cr at 1.3 Å, Co₂ at 1.8 Å, O₇ at 2.5 Å", "TiSe₂ ends, before relaxing and in one cell of its face, in Se, Ti at 1.5 Å", "the potential has no spin, and was given Zn in place of Co and Ga in place of Cr"], "other_endings": ["in the same DFT with CoCr₂O₄ ending in O, Co at 0.7 Å, Cr at 1.3 Å, Co at 1.8 Å, which ranks 0.03 J/m² behind: electron barrier 1.98 eV, hole barrier 1.88 eV, dipole +0.57 eV and work of separation 0.38 J/m², with a bare ionisation energy of 6.65 eV for CoCr₂O₄ and Se–O nearest across (its joined cell's furthest atom, of Co, moved 2.06 Å; less sure, for states deep in a bare slab's gap, a rearranged joined cell and a rearranged bare slab)"], "bonding": "shortest distance across 1.94 Å (Ti–O, the film's atom first); contacts within 1.17 times their covalent radii and 0.7 Å of both atoms' shortest: Ti–O 1.7 per nm² at 1.94 Å, Se–Cr 1.7 per nm² at 2.43 Å, Se–Co 3.4 per nm² at 2.53–2.63 Å", "magnetism": ["bulk CoCr₂O₄ is ferrimagnetic, with 2.6 µB on Co (opposed) and 2.8 µB on Cr and 3.0 µB for each formula unit, which came lowest from 7 collinear starts in VASP's r²SCAN before it was relaxed, by 5 meV for each magnetic atom; longer and non-collinear orders weren't tried, and the real crystal's may differ", "in our DFT code's spheres, which differ from VASP's, its magnetic atoms nearest the interface have 2.3 µB on Co and 2.3 µB on Cr, against 2.3 µB on Co and 2.2 µB on Cr at the bare face; inside the slab they have 2.4 µB on Cr and 2.4 µB on Co", "with spins started as in the bulk, the joined cell has 48.0 µB, and its parts 48.0"], "moments_of_the_structures_atoms_bohr_magnetons": [-0.13, 2.17, -2.28, -2.3, -0.05, -0.05, -0.06, -0.05, -0.09, 0.02, 0.04, 2.38, 2.33, 2.3, 2.31, 2.32, 2.37, -0.03, 0.0, -0.02, -0.04, -0.03, -0.04, -0.05, -0.04, -2.39, -2.37, 2.38, 2.4, -2.38, -2.38, -0.03, -0.03, -0.03, -0.04, -0.03, -0.04, -0.03, -0.04, 2.41, 2.41, 2.41, 2.41, 2.41, 2.41, -0.03, -0.03, -0.03, -0.03, -0.03, -0.03, -0.03, -0.03, -2.38, -2.38, 2.41, 2.41, -2.38, -2.38, -0.03, -0.03, -0.03, -0.03, -0.03, -0.03, -0.03, -0.03, 2.41, 2.41, 2.41, 2.42, 2.42, 2.41, -0.03, -0.03, -0.03, -0.03, -0.03, -0.03, -0.03, -0.03, -2.38, -2.38, 2.41, 2.39, -2.39, -2.39, -0.05, -0.05, -0.04, -0.05, -0.02, -0.03, -0.02, -0.03, 2.33, 2.31, 2.32, 2.39, 2.39, 2.37, 0.04, 0.01, -0.08, -0.1, -0.04, -0.02, -0.04, -2.28, -2.32, 2.29, -0.06, -0.0, -0.0, -0.0, -0.0, 0.02, -0.02, -0.0, -0.0, -0.0, -0.0, 0.0, -0.01, -0.0, -0.0, -0.0, -0.01, 0.02, -0.01, -0.0, -0.0, 0.0, -0.0, 0.05, -0.02, 0.0, -0.0, -0.0, -0.0, 0.0, -0.03, -0.0, -0.0, -0.0, -0.01, 0.02, -0.02], "structure": {"cell_A": [[5.871, 0.0, 0.0], [0.0, 10.168, 0.0], [0.0, 0.0, 44.8]], "symbols": "O Cr Co Co O O O O O O O Cr Cr Cr Cr Cr Cr O O O O O O O O Co Co Cr Cr Co Co O O O O O O O O Cr Cr Cr Cr Cr Cr O O O O O O O O Co Co Cr Cr Co Co O O O O O O O O Cr Cr Cr Cr Cr Cr O O O O O O O O Co Co Cr Cr Co Co O O O O O O O O Cr Cr Cr Cr Cr Cr O O O O O O O Co Co Cr O Se Ti Se Se Ti Se Se Ti Se Se Ti Se Se Ti Se Se Ti Se Se Ti Se Se Ti Se Se Ti Se Se Ti Se Se Ti Se Se Ti Se", "substrate_atoms": 112, "positions_from_the_learned_potential_A": [[2.18, 3.09, 6.55], [2.87, 2.0, 7.78], [1.74, 4.46, 7.77], [5.84, 0.05, 8.59], [4.24, 1.07, 8.72], [1.62, 0.98, 8.86], [2.97, 3.37, 9.13], [1.3, 5.91, 8.88], [0.02, 8.4, 8.95], [0.11, 3.47, 9.12], [3.04, 8.53, 9.03], [1.52, 2.58, 10.18], [4.47, 2.66, 10.06], [0.23, 5.07, 10.19], [4.49, 7.84, 10.09], [1.55, 7.59, 9.76], [2.91, 0.01, 10.03], [3.0, 1.67, 11.09], [5.84, 6.78, 11.01], [4.62, 4.23, 11.25], [1.42, 4.16, 11.37], [0.02, 1.86, 11.21], [1.61, 9.26, 11.19], [4.29, 9.35, 11.25], [2.98, 6.97, 11.13], [3.03, 5.17, 11.87], [0.06, 0.01, 11.9], [0.01, 3.39, 12.51], [2.9, 8.48, 12.43], [5.87, 6.78, 13.03], [2.94, 1.68, 13.05], [1.34, 2.62, 13.73], [4.53, 2.62, 13.73], [0.0, 4.94, 13.73], [4.27, 7.7, 13.73], [1.6, 7.7, 13.73], [2.94, 10.02, 13.73], [2.94, 5.08, 13.83], [0.0, 0.0, 13.83], [4.4, 4.24, 14.87], [1.47, 4.24, 14.87], [2.94, 6.78, 14.87], [1.47, 9.32, 14.87], [4.4, 9.32, 14.87], [0.0, 1.69, 14.87], [0.0, 3.39, 15.92], [2.94, 8.47, 15.92], [1.6, 5.86, 16.02], [4.27, 5.86, 16.02], [2.94, 3.54, 16.02], [4.53, 0.77, 16.02], [1.34, 0.77, 16.02], [0.0, 8.62, 16.02], [0.0, 6.78, 16.67], [2.94, 1.69, 16.67], [2.94, 5.08, 17.27], [0.0, 0.0, 17.27], [2.94, 8.47, 17.87], [0.0, 3.39, 17.87], [4.27, 4.31, 18.52], [1.6, 4.31, 18.52], [2.94, 6.63, 18.52], [1.34, 9.4, 18.52], [4.53, 9.4, 18.52], [0.0, 1.55, 18.52], [0.0, 6.78, 18.63], [2.94, 1.69, 18.63], [1.47, 5.93, 19.67], [4.4, 5.93, 19.67], [0.0, 8.47, 19.67], [4.4, 0.85, 19.67], [1.47, 0.85, 19.67], [2.94, 3.39, 19.67], [2.94, 5.08, 20.71], [0.0, 0.0, 20.71], [4.53, 7.55, 20.81], [1.34, 7.55, 20.81], [0.0, 5.23, 20.81], [1.6, 2.47, 20.81], [4.27, 2.47, 20.81], [2.94, 0.15, 20.81], [2.93, 8.46, 21.49], [0.01, 3.4, 21.49], [5.84, 6.78, 22.09], [2.94, 1.7, 22.03], [0.1, 10.08, 22.66], [3.0, 5.07, 22.65], [1.35, 5.9, 23.27], [4.55, 6.0, 23.35], [0.05, 8.28, 23.41], [4.37, 0.94, 23.18], [1.67, 0.87, 23.33], [2.96, 3.22, 23.33], [2.88, 8.46, 23.49], [0.06, 3.39, 23.48], [4.49, 7.62, 24.74], [1.56, 7.4, 24.44], [3.14, 10.16, 24.31], [1.55, 2.45, 24.52], [4.45, 2.52, 24.38], [5.87, 5.09, 24.48], [0.11, 6.72, 25.51], [3.07, 1.59, 25.44], [4.23, 9.31, 25.58], [2.95, 6.87, 25.58], [4.53, 4.15, 25.67], [1.37, 4.06, 25.76], [0.04, 1.79, 25.55], [4.65, 0.6, 26.64], [2.92, 5.12, 26.24], [5.82, 3.28, 26.75], [4.85, 2.1, 27.87], [3.79, 7.17, 38.25], [4.77, 5.47, 36.67], [2.81, 5.48, 35.09], [3.76, 7.16, 32.25], [4.72, 5.57, 30.69], [2.88, 5.5, 28.96], [3.79, 0.39, 38.25], [4.77, 8.86, 36.67], [2.81, 8.87, 35.09], [3.85, 0.52, 32.0], [4.71, 8.85, 30.7], [2.86, 8.8, 29.02], [0.86, 8.87, 38.25], [1.84, 7.16, 36.67], [5.75, 7.17, 35.09], [0.87, 8.86, 32.2], [1.8, 7.18, 30.6], [5.77, 7.18, 29.04], [3.79, 3.78, 38.25], [4.77, 2.08, 36.67], [2.81, 2.09, 35.09], [3.91, 3.65, 31.98], [4.78, 2.06, 29.82], [2.43, 2.06, 28.87], [0.86, 2.09, 38.25], [1.84, 0.39, 36.67], [5.75, 0.4, 35.09], [0.71, 2.07, 31.96], [1.85, 0.38, 30.6], [0.01, 10.12, 28.96], [0.86, 5.48, 38.25], [1.84, 3.78, 36.67], [5.75, 3.79, 35.09], [0.89, 5.45, 32.18], [1.92, 3.75, 30.63], [0.04, 4.18, 29.05]], "relaxed_positions_A": [[2.18, 3.09, 6.55], [2.87, 2.0, 7.78], [1.74, 4.46, 7.77], [5.84, 0.05, 8.59], [4.24, 1.07, 8.72], [1.62, 0.98, 8.86], [2.97, 3.37, 9.13], [1.3, 5.91, 8.88], [0.02, 8.4, 8.95], [0.11, 3.47, 9.12], [3.04, 8.53, 9.03], [1.52, 2.58, 10.18], [4.47, 2.66, 10.06], [0.23, 5.07, 10.19], [4.49, 7.84, 10.09], [1.55, 7.59, 9.76], [2.91, 0.01, 10.03], [3.0, 1.67, 11.09], [5.84, 6.78, 11.01], [4.62, 4.23, 11.25], [1.42, 4.16, 11.37], [0.02, 1.86, 11.21], [1.61, 9.26, 11.19], [4.29, 9.35, 11.25], [2.98, 6.97, 11.13], [3.03, 5.17, 11.87], [0.06, 0.01, 11.9], [0.01, 3.39, 12.51], [2.9, 8.48, 12.43], [5.87, 6.78, 13.03], [2.94, 1.68, 13.05], [1.34, 2.62, 13.73], [4.53, 2.62, 13.73], [0.0, 4.94, 13.73], [4.27, 7.7, 13.73], [1.6, 7.7, 13.73], [2.94, 10.02, 13.73], [2.94, 5.08, 13.83], [0.0, 0.0, 13.83], [4.4, 4.24, 14.87], [1.47, 4.24, 14.87], [2.94, 6.78, 14.87], [1.47, 9.32, 14.87], [4.4, 9.32, 14.87], [0.0, 1.69, 14.87], [0.0, 3.39, 15.92], [2.94, 8.47, 15.92], [1.6, 5.86, 16.02], [4.27, 5.86, 16.02], [2.94, 3.54, 16.02], [4.53, 0.77, 16.02], [1.34, 0.77, 16.02], [0.0, 8.62, 16.02], [0.0, 6.78, 16.67], [2.94, 1.69, 16.67], [2.94, 5.08, 17.27], [0.0, 0.0, 17.27], [2.94, 8.47, 17.87], [0.0, 3.39, 17.87], [4.27, 4.31, 18.52], [1.6, 4.31, 18.52], [2.94, 6.63, 18.52], [1.34, 9.4, 18.52], [4.53, 9.4, 18.52], [0.0, 1.55, 18.52], [0.0, 6.78, 18.63], [2.94, 1.69, 18.63], [1.47, 5.93, 19.67], [4.4, 5.93, 19.67], [0.0, 8.47, 19.67], [4.4, 0.85, 19.67], [1.47, 0.85, 19.67], [2.94, 3.39, 19.67], [2.94, 5.08, 20.71], [0.0, 0.0, 20.71], [4.53, 7.55, 20.81], [1.34, 7.55, 20.81], [0.0, 5.23, 20.81], [1.6, 2.47, 20.81], [4.27, 2.47, 20.81], [2.94, 0.15, 20.81], [2.94, 8.46, 21.5], [0.01, 3.39, 21.48], [5.87, 6.78, 22.08], [2.94, 1.7, 22.04], [0.06, 10.1, 22.68], [2.99, 5.08, 22.67], [1.35, 5.97, 23.3], [4.58, 5.98, 23.35], [0.05, 8.29, 23.37], [4.32, 0.92, 23.23], [1.65, 0.89, 23.3], [2.97, 3.23, 23.3], [2.95, 8.42, 23.46], [0.07, 3.38, 23.43], [4.44, 7.59, 24.59], [1.52, 7.45, 24.49], [3.1, 10.15, 24.36], [1.55, 2.48, 24.47], [4.45, 2.53, 24.41], [5.91, 5.06, 24.51], [0.07, 6.72, 25.49], [3.05, 1.61, 25.41], [4.3, 9.29, 25.52], [2.95, 6.79, 25.53], [4.59, 4.1, 25.68], [1.39, 4.09, 25.68], [0.03, 1.79, 25.52], [4.76, 0.52, 26.65], [2.97, 5.1, 26.33], [5.88, 3.23, 26.8], [4.82, 2.06, 27.82], [3.77, 7.19, 38.32], [4.75, 5.48, 36.74], [2.79, 5.49, 35.16], [3.71, 7.2, 32.23], [4.71, 5.64, 30.68], [2.84, 5.52, 28.92], [3.77, 0.41, 38.32], [4.75, 8.87, 36.74], [2.79, 8.88, 35.16], [3.8, 0.54, 31.92], [4.7, 8.87, 30.64], [2.84, 8.82, 28.95], [0.83, 8.88, 38.32], [1.81, 7.18, 36.74], [5.73, 7.19, 35.16], [0.84, 8.91, 32.14], [1.79, 7.19, 30.56], [5.74, 7.16, 29.0], [3.77, 3.8, 38.32], [4.75, 2.09, 36.74], [2.79, 2.1, 35.16], [3.86, 3.65, 31.9], [4.72, 2.06, 29.76], [2.36, 2.12, 28.78], [0.83, 2.1, 38.32], [1.81, 0.4, 36.74], [5.73, 0.41, 35.16], [0.67, 2.08, 31.9], [1.8, 0.38, 30.51], [-0.04, 10.1, 28.86], [0.83, 5.49, 38.32], [1.81, 3.79, 36.74], [5.73, 3.8, 35.16], [0.86, 5.48, 32.15], [1.85, 3.76, 30.58], [-0.06, 4.19, 29.03]], "largest_force_eV_per_A": 0.073}, "notes_on_the_results": {"warnings": ["The slab of CoCr₂O₄ carries a field, by which its levels are put 0.17 eV higher at the interface than in its middle. The values are less sure for that.", "Alone, the slab of CoCr₂O₄ has states deep in its gap, as a face that isn't fully reconstructed does. Its bare levels, the dipole and the work may therefore be far from a real surface's, and so may the line-up where the crystals hardly bond.", "TiSe₂ has few states at its Fermi level, which its faces, strain or doping can therefore move, and it's calculated without spin–orbit coupling.", "The joined cell has rearranged, moving an atom of Co in CoCr₂O₄ by 1.3 Å, and another search could end elsewhere.", "Alone, the slab of CoCr₂O₄ has rearranged, moving an atom of Co by 1.4 Å, much as in the joined cell. Its bare levels are that slab's, and the work is measured against it."]}, "run_times": ["structure search with the learned potential PET-MAD and D3 (148 atoms): 520 s on 16 vCPUs (AMD EPYC).", "r²SCAN+rVV10 potentials and edges of a bulk crystal in our DFT code (14 atoms): 11 s on 16 vCPUs (AMD EPYC).", "HSE06 band edges of a bulk crystal in our DFT code (14 atoms): 33 s on 16 vCPUs (AMD EPYC).", "r²SCAN+rVV10 relaxation of a slab in our DFT code, 8 runs (36 to 148 atoms): 94 to 4,129 s each on 16 vCPUs (AMD EPYC, Intel Xeon).", "r²SCAN+rVV10 single point of a slab in our DFT code, 4 runs (112 to 148 atoms): 519 to 1,578 s each on 60 vCPUs (Intel Xeon).", "r²SCAN+rVV10 single point of a slab in our DFT code (36 atoms): 39 s on 16 vCPUs (Intel Xeon)."]}